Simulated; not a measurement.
{"material": "Fm-3m CeO₂(110) on P-4m2 AlGaAs₂(100) [zincblende (110)]", "family": "junctions of semiconductors and insulators", "design": {"substrate": "AlGaAs2", "film": "CeO2", "fit": 1}, "method": "One abrupt interface between two stoichiometric slabs in vacuum, at 0 K, with the film strained to the substrate. Indices are on the axes of each space group's standard setting. Each crystal was relaxed beforehand in r²SCAN+rVV10 in VASP. The learned potential PET-MAD ranked its faces and endings, and with D3 chose the arrangement, and but for magnetic metals and some other magnets set the film's thinning and inner displacements and each slab's far face, which DFT holds as they are. r²SCAN+rVV10 in our DFT code (PAW, 480 eV, dipole correction) relaxed up to 6 Å on each side of the interface, and the same atoms of each slab alone, for up to three pairs of endings. The values are those of the pair with the highest work of separation less the cost of its two cuts, which is the potential's less what the bare slabs gain in DFT. Band edges are those of the unstrained bulk crystals in HSE06, plus any spin–orbit shift from r²SCAN in VASP, lined up by the atoms' potentials in each slab's middle, and followed to the interface along any field there.", "check_against_measurements": {"summary": "The valence offsets were compared with published measurements on 103 pairs, whatever face was measured, and the conduction offsets on 40, many of them derived from measured gaps. They were 0.91 and 0.93 eV off (root mean square). Half of the valence offsets were within 0.38 eV, but 19 missed by over 1 eV, and the worst by 3.9 eV. Sorted afterwards, those with a face that is said to be made neutral by a partly filled plane, or with a warning of a field, did no better than predicting no change, and those with a gap of over 6 eV were about 1.2 eV off. The work and the dipole are unchecked. About a fifth of the library was added after this comparison: most of its magnets, ordered alloys and semimetals, every crystal of over 24 atoms, and those with Pr, Nd or a noble gas.", "properties": {"valence offset": {"bar": "missed, with a mean error in a change of 0.92 eV, against a bar of 0.35 and 1.76 for predicting no change", "least_change_taken_as_resolved": "0.95 eV"}, "conduction offset": {"bar": "missed, with a mean error in a change of 0.70 eV, against a bar of 0.35 and 1.42 for predicting no change", "least_change_taken_as_resolved": "0.95 eV"}}}, "warnings": ["Under this face, AlGaAs₂'s ordered cell has planes with unlike shares of Ga and Al, where a random alloy's are alike. So its bare levels and the values belong to this ordering and ending, and needn't be the alloy's.", "AlGaAs₂ is a small ordered cell, which stands for a crystal whose mixed atoms are usually disordered. Its gap and band edges may differ from a random one's by a few tenths of an eV.", "Nothing tests how far the two crystals would react in time, or whether this interface could be grown. Other faces, endings or oxygen contents can give very different values."], "substrate": {"formula": "AlGaAs2", "space_group": "P-4m2", "lattice_lengths_A": [3.996, 3.996, 5.672], "face": "(100)", "cells_in_the_ending": 1, "outer_planes_before_relaxing": "AlAs, GaAs at 2.0 Å", "on_the_relaxed_bare_face": "each element's outermost atom lies at a depth of 0.0 Å for As, 0.7 Å for Al and 2.1 Å for Ga", "hse06_gap_eV": 1.75, "r2scan_rvv10_gap_without_spin_orbit_coupling_eV": 1.46, "spin_orbit_coupling_included": true, "bare_ionisation_energy_eV": 5.4, "bare_electron_affinity_eV": 3.65}, "film": {"formula": "CeO2", "space_group": "Fm-3m", "lattice_lengths_A": [5.422, 5.422, 5.422], "face": "(110)", "cells_in_the_ending": 1, "outer_planes_before_relaxing": "CeO₂, CeO₂ at 1.9 Å", "on_the_relaxed_bare_face": "each element's outermost atom lies at a depth of 0.0 Å for O and 0.1 Å for Ce", "note": "The lattice lengths are the unstrained crystal's, and the bare levels the strained film's.", "hse06_gap_eV": 3.48, "r2scan_rvv10_gap_without_spin_orbit_coupling_eV": 2.23, "spin_orbit_coupling_included": true, "bare_ionisation_energy_eV": 6.19, "bare_electron_affinity_eV": 2.71}, "fit": "1 cell of CeO₂(110) on 1 of AlGaAs₂(100), with [1-10] along [010], in 22.7 Å² and 54 atoms; the film is strained by +4.6% and +4.2% in the plane and −3.6% along its normal", "values": {"valence_offset_eV": -2.54, "conduction_offset_eV": -0.81, "work_of_separation_J_per_m2": 2.01, "shortest_distance_across_A": 1.76, "interface_dipole_eV": -1.75, "alignment": "staggered (type II), with the lower conduction edge in CeO₂ and the higher valence edge in AlGaAs₂"}, "standard_errors": {}, "definitions": {"valence_offset_eV": "The film's valence edge less the substrate's.", "conduction_offset_eV": "The film's conduction edge less the substrate's.", "work_of_separation_J_per_m2": "The energy to part the interface into two relaxed slabs, with the film still strained.", "shortest_distance_across_A": "The shortest distance between an atom of the substrate and one of the film.", "interface_dipole_eV": "How far joining raises the film's levels against the substrate's, from where a common vacuum level puts them."}, "search": ["the learned potential PET-MAD, with D3's dispersion, relaxed 32 placings of 2 pairs of endings, and has a work of separation of 2.16 J/m² for this one", "AlGaAs₂ ends, before relaxing and in one cell of its face, in AlAs, GaAs at 2.0 Å", "CeO₂ ends, before relaxing and in one cell of its face, in CeO₂, CeO₂ at 1.9 Å", "AlGaAs₂'s indices are on its ordered cell's axes, and its (100) is the (110) face of its parent zincblende"], "other_endings": ["in the same DFT with AlGaAs₂ ending in GaAs, AlAs at 2.0 Å, which ranks 0.62 J/m² behind: valence offset −2.54 eV, conduction offset −0.81 eV, dipole −1.86 eV and work of separation 1.39 J/m², with a bare ionisation energy of 5.51 eV for AlGaAs₂ and O–Ga nearest across (its joined cell's furthest atom, of O, moved 0.33 Å)"], "bonding": "shortest distance across 1.76 Å (O–Al, the film's atom first); contacts within 1.17 times their covalent radii and 0.7 Å of both atoms' shortest: O–Al 4.4 per nm² at 1.76 Å, Ce–As 4.4 per nm² at 2.99 Å", "structure": {"cell_A": [[3.996, 0.0, 0.0], [0.0, 5.672, 0.0], [0.0, 0.0, 53.76]], "symbols": "Ga As Al As Ga As Al As Ga As Al As Ga As Al As Ga As Al As Ga As Al As Ce O O Ce O O Ce O O Ce O O Ce O O Ce O O Ce O O Ce O O Ce O O Ce O O", "substrate_atoms": 24, "positions_from_the_learned_potential_A": [[3.99, 5.25, 7.22], [1.99, 4.08, 6.52], [2.0, 2.85, 8.66], [3.99, 1.43, 8.77], [0.0, 5.65, 10.77], [2.0, 4.22, 10.73], [2.0, 2.84, 12.75], [0.0, 1.42, 12.75], [0.0, 0.0, 14.75], [2.0, 4.25, 14.75], [2.0, 2.84, 16.75], [0.0, 1.42, 16.75], [0.0, 0.0, 18.74], [2.0, 4.25, 18.74], [2.0, 2.84, 20.74], [0.0, 1.42, 20.74], [0.0, 0.0, 22.74], [2.0, 4.25, 22.74], [2.0, 2.85, 24.78], [3.99, 1.44, 24.69], [0.0, 5.67, 26.67], [2.0, 4.24, 26.79], [1.99, 2.73, 28.79], [3.99, 1.41, 28.61], [2.01, 2.09, 47.11], [0.01, 0.77, 47.24], [3.99, 3.38, 47.23], [0.0, 4.93, 45.62], [2.0, 3.51, 45.47], [2.0, 0.69, 45.46], [2.0, 2.1, 43.56], [0.0, 0.68, 43.62], [4.0, 3.51, 43.62], [0.0, 4.94, 41.79], [2.0, 3.52, 41.79], [2.0, 0.69, 41.79], [2.0, 2.1, 39.95], [0.0, 0.69, 39.95], [0.0, 3.52, 39.95], [0.0, 4.94, 38.1], [2.0, 3.52, 38.1], [2.0, 0.69, 38.1], [2.0, 2.1, 36.25], [0.0, 0.69, 36.25], [0.0, 3.52, 36.25], [3.99, 4.95, 34.46], [2.0, 3.46, 34.38], [2.0, 0.63, 34.41], [2.0, 2.06, 32.54], [4.0, 0.81, 32.63], [0.0, 3.64, 32.45], [0.01, 5.05, 30.84], [2.0, 3.57, 30.34], [2.0, 0.5, 30.99]], "relaxed_positions_A": [[3.99, 5.25, 7.22], [1.99, 4.08, 6.52], [2.0, 2.85, 8.66], [3.99, 1.43, 8.77], [0.0, 5.65, 10.77], [2.0, 4.22, 10.73], [2.0, 2.84, 12.75], [0.0, 1.42, 12.75], [0.0, 0.0, 14.75], [2.0, 4.25, 14.75], [2.0, 2.84, 16.75], [0.0, 1.42, 16.75], [0.0, 0.0, 18.74], [2.0, 4.25, 18.74], [2.0, 2.84, 20.74], [0.0, 1.42, 20.74], [0.0, 0.0, 22.74], [2.0, 4.25, 22.74], [2.0, 2.85, 24.77], [4.0, 1.43, 24.7], [0.0, 5.65, 26.67], [2.0, 4.23, 26.81], [2.0, 2.73, 28.83], [4.0, 1.41, 28.62], [2.01, 2.12, 47.12], [0.01, 0.8, 47.25], [3.99, 3.4, 47.25], [0.0, 4.96, 45.63], [2.0, 3.54, 45.48], [2.0, 0.72, 45.48], [2.0, 2.13, 43.57], [0.0, 0.71, 43.63], [4.0, 3.54, 43.63], [0.0, 4.97, 41.8], [2.0, 3.55, 41.8], [2.0, 0.71, 41.8], [2.0, 2.13, 39.96], [0.0, 0.71, 39.96], [0.0, 3.55, 39.96], [0.0, 4.97, 38.11], [2.0, 3.55, 38.11], [2.0, 0.71, 38.11], [2.0, 2.13, 36.26], [0.0, 0.71, 36.26], [0.0, 3.55, 36.26], [4.0, 4.98, 34.45], [2.0, 3.5, 34.39], [2.0, 0.67, 34.43], [2.0, 2.1, 32.53], [4.0, 0.84, 32.64], [0.0, 3.66, 32.49], [0.0, 5.09, 30.84], [2.0, 3.58, 30.38], [2.0, 0.53, 31.0]], "largest_force_eV_per_A": 0.015}, "run_times": ["structure search with the learned potential PET-MAD and D3 (54 atoms): 128 s on 16 vCPUs (Intel Xeon).", "r²SCAN+rVV10 potentials and edges of a bulk crystal in our DFT code (4 atoms): 7 s on 16 vCPUs (Intel Xeon).", "HSE06 band edges of a bulk crystal in our DFT code (4 atoms): 9 s on 16 vCPUs (AMD EPYC).", "r²SCAN+rVV10 potentials and edges of a bulk crystal in our DFT code (3 atoms): 14 s on 16 vCPUs (AMD EPYC).", "HSE06 band edges of a bulk crystal in our DFT code (3 atoms): 74 s on 16 vCPUs (AMD EPYC).", "r²SCAN+rVV10 relaxation of a slab in our DFT code, 3 runs (30 to 54 atoms): 314 to 1,281 s each on 16 vCPUs (AMD EPYC).", "r²SCAN+rVV10 single point of a slab in our DFT code, 3 runs (30 to 54 atoms): 111 to 510 s each on 16 vCPUs (Intel Xeon).", "r²SCAN+rVV10 relaxation of a slab in our DFT code, 2 runs (24 atoms): 26 to 29 s each on 16 vCPUs (AMD EPYC).", "r²SCAN+rVV10 single point of a slab in our DFT code, 2 runs (24 atoms): 14 to 15 s each on 16 vCPUs (AMD EPYC)."]}